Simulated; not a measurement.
{"property": "migration barrier, by several methods", "host": "AlAs", "host_structure": "zinc-blende", "defect": "interstitial H", "charge": 1, "unpaired_electrons": 0, "definition": "The highest point of the lowest path that was found on which the guest can travel without end in at least one direction, counted from the defect's lowest form (a form is a relaxed local minimum), at a fixed charge and spin. As for diffusion in equilibrium, the path needn't pass through that form, though a guest that starts there has to get out of it first. The guest may take a host atom's site while that atom stays beside it (within 3.3 Å for the lowest form, unless the path has a lower one, and about 4.7 Å on the way, or 0.3 Å more in the larger cell). It leaves out the energy to form the defect, and any trapping at others. That path is r²SCAN's, for travel in all three dimensions. A rough first look in r²SCAN tried the charges +1 and −1. This one was taken as the lowest of those over part of the gap. It needn't be the stable one at a given Fermi level.", "in_every_method": "The structures are r²SCAN's, in fixed supercells on the host's r²SCAN lattice, and the other methods' values are at those. A method shares the doubts of those that it builds on. There is no zero-point, thermal or spin–orbit term, and the two functionals have no added dispersion term. The values are for supercells with no spin polarisation, and a state with opposite moments on two parts of the defect can be lower. A charged cell has a uniform background, and no correction, which would nearly cancel in a barrier.", "check_against_measurements": "The measured barriers were of guests and vacancies, mostly in silicon, all under 2.1 eV, and none of a halogen. RPA+ and CCSD(T) came no nearer than r²SCAN. The search can miss a lower form or path, which no later method would mend, and a measured barrier can include trapping or be along a harder direction.", "methods": [{"method": "r²SCAN", "program": "dft", "how": "Plane-wave PAW DFT, on the host's r²SCAN lattice, with the supercell fixed and all atoms free. Forms were relaxed from many starts and joined by climbing-image elastic bands, in r²SCAN at 420 eV, in 64 sites with 2×2×2 k-points. The search then went on from its low forms and hops in 216 sites with one mean-value k-point. In all it took 49 relaxations and 21 bands in r²SCAN. r²SCAN's barrier is from single points on the deciding structures, at 520 eV with 2×2×2 k-points. Those runs were made earlier, and aren't among the times below.", "known_error": "It missed 20 measured barriers in covalent semiconductors by 0.11 eV on average (at worst 0.75 too low).", "barrier_eV": 0.5}, {"method": "HSE06", "program": "dft", "how": "r²SCAN's value, plus the change from r²SCAN to HSE06 in self-consistent single points, in 64 sites at 520 eV with 2×2×2 k-points.", "known_error": "It missed 20 measured barriers in covalent semiconductors by 0.14 eV on average (at worst 0.76 too low).", "barrier_eV": 0.55}, {"method": "RPA+ on r²SCAN's orbitals", "program": "dft", "how": "r²SCAN's value, plus the change from r²SCAN to exact exchange with random-phase correlation and a local short-range correction, evaluated once on r²SCAN's orbitals. That is for the whole cell of 64 sites at 500 eV, without the cores' correlation, at the one k-point (½, ½, 0).", "known_error": "It missed 19 measured barriers in covalent semiconductors by 0.11 eV on average (at worst 0.78 too low). Another k-point moved its change by up to 0.24 eV in a test with a small gap, and by 0.03 or less in four others.", "barrier_eV": 0.59, "each_run_with_its_scf": ["14.4 minutes on 32 vCPUs, with 19 GiB", "15.1 minutes on 32 vCPUs, with 19 GiB"]}, {"method": "RPA+ on HSE06's orbitals", "program": "dft", "how": "HSE06's value, plus the change from HSE06 to exact exchange with random-phase correlation and a local short-range correction, evaluated once on HSE06's orbitals. That is for the whole cell of 64 sites at 500 eV, without the cores' correlation, at the one k-point (½, ½, 0).", "known_error": "It missed 20 measured barriers in covalent semiconductors by 0.11 eV on average (at worst 0.77 too low). Other k-points moved its change by up to 0.05 eV in five hops in Si and Ge.", "barrier_eV": 0.59, "each_run_with_its_scf": ["17.4 minutes on 32 vCPUs, with 25 GiB", "19.1 minutes on 32 vCPUs, with 25 GiB"]}, {"method": "CCSD(T) embedded in RPA+", "program": "dft", "how": "The value in RPA+ on HSE06's orbitals, plus the change when coupled cluster with singles, doubles and perturbative triples replaces it for 36 electrons on and around 1 H, 2 As and 1 Al, in the same cell and at the same k-point. It keeps about 8 to 11 virtual natural orbitals for each occupied one, with an MP2 correction for more. The rest of the crystal stays in RPA+.", "known_error": "It missed 20 measured barriers in covalent semiconductors by 0.11 eV on average (at worst 0.73 too low). A larger region or more virtual orbitals moved it by up to 0.03 eV in five simple closed-shell hops.", "barrier_eV": 0.59, "each_run_with_its_scf_and_rpa": ["38.8 minutes on 32 vCPUs, with 35 GiB", "33.7 minutes on 32 vCPUs, with 35 GiB"]}], "warnings_in_those_runs": {"correlation_precision": "With these settings, the correlated method runs partly below double precision."}, "structures": {"about": "r²SCAN's places in the smaller cell, in Å, of the atoms near the change, at the minimum and then at the saddle, where like atoms are paired by nearness. The saddle needn't lie beside the minimum, so the arrows needn't show a single hop, and an atom's periodic image may be nearer to the guest than the place that is shown. A star marks CCSD(T)'s region.", "unit_cell_ang": [[5.678, 0.0, 0.0], [0.0, 5.678, 0.0], [0.0, 0.0, 5.678]], "supercell_ang": [[0.0, -11.356, 0.0], [-11.356, 0.0, 0.0], [0.0, 0.0, -11.356]], "atoms": ["H* 0.00 0.00 0.00 → -0.73 0.74 0.78", "As* 0.92 0.87 -0.87 → 0.65 0.68 -0.59", "Al* -1.02 -1.08 1.07 → -0.73 -1.04 0.78", "As* -2.19 0.66 2.24 → -2.10 0.68 2.15", "Al -0.77 2.14 -2.15 → -0.76 2.09 -2.09", "Al -3.59 2.06 0.76 → -3.59 2.09 0.74", "Al 2.19 2.14 0.83 → 2.14 2.09 0.82", "Al -0.71 2.06 3.64 → -0.69 2.09 3.64", "Al 2.19 -0.84 -2.14 → 2.11 -0.83 -2.05", "As -2.19 -2.25 -0.67 → -2.19 -2.25 -0.69", "As 0.72 -2.25 2.24 → 0.74 -2.25 2.25"]}, "run_times": ["r²SCAN single point, in the DFT code, 2 runs (65 atoms): 24 to 25 s each on 16 vCPUs (AMD EPYC).", "HSE06 single point, in the DFT code, 2 runs (65 atoms): 130 to 141 s each on 16 vCPUs (AMD EPYC).", "RPA+ single point on r²SCAN's orbitals, in the DFT code, 2 runs (65 atoms): 868 to 904 s each on 32 vCPUs (AMD EPYC).", "RPA+ single point on HSE06's orbitals, in the DFT code, 2 runs (65 atoms): 1,046 to 1,150 s each on 32 vCPUs (AMD EPYC).", "CCSD(T) within RPA+ single point on HSE06's orbitals, in the DFT code, 2 runs (65 atoms): 2,022 to 2,328 s each on 32 vCPUs (AMD EPYC)."]}